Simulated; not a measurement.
{"fragment": "CuI", "formula": "CuI", "covered_by": "I*, about 6.8 a nm²", "face": "θ-CuAl₂(001)", "about": "Part of a network of reactions for the thermal atomic layer deposition of CuAl2 on itself. The slab was cut from the crystal at rev-vdW-DF2's lattice (a = 6.044, c = 4.870 Å), and is 7.1 Å thick, with its lowest 55% of atoms held and Al outermost. In rev-vdW-DF2 it had the lowest surface energy of 29 endings of 9 low-index faces that aren't polar, each in its smallest cell, at chemical potentials midway between those of the film's equilibria with its two neighbouring solids. In rev-vdW-DF2's tests of this slab with Cl, CO and an adatom, a finer k-mesh than the energies' moved an energy of adsorption by up to 0.07 eV (5.8%), a wider cell (where the site was the same) by 0.02 eV (1.8%), and more held layers by 0.10 eV (8.0%), where the percentages are of those energies' mean size. The film is taken to be this form of the crystal, though it may grow in another, or be amorphous.", "method": "Plane-wave PAW DFT. rev-vdW-DF2 made the structures and vibrations, from starts that learned potentials proposed, and r²SCAN+rVV10, optB88-vdW and RPBE are single points on those structures. optB88-vdW is close kin to rev-vdW-DF2, so their agreement shows little. RPBE has no dispersion, so it binds large fragments too weakly, to the slab and to each other. A star marks what is adsorbed. Energies are electronic, with no zero-point energy unless they say so. PET-MAD ran with D3 dispersion.", "no_result": "In DFT no start left it on the surface with the layer and the slab whole, and with no bond to a spectator that would count here as another species. That doesn't show that it can't bind.", "run_times": ["a search for a fragment's layers with the learned potential PET-MAD (104 atoms): 2,103 s on 16 vCPUs (AMD EPYC).", "anneals by molecular dynamics, and relaxations with a learned potential, and not DFT (98 atoms): 121 s on one shared H100.", "relaxations with a learned potential, and not DFT, 2 runs (98 to 100 atoms): 1 s each on one shared H100.", "rev-vdW-DF2 relaxation of a slab, 6 runs (98 to 100 atoms): 152 to 972 s each on 16 vCPUs (AMD EPYC, Intel Xeon).", "rev-vdW-DF2 single point on a slab, with a search for lower electronic states, 3 runs (98 atoms): 47 to 475 s each on 16 vCPUs (AMD EPYC).", "a search for a fragment's poses with the learned potential PET-MAD (90 atoms): 258 s on 16 vCPUs (AMD EPYC).", "a search for a fragment's poses among spectators with the learned potential PET-MAD (100 atoms): 688 s on 16 vCPUs (Intel Xeon).", "r²SCAN+rVV10 single point on a slab, with a search for lower electronic states (98 atoms): 124 s on 16 vCPUs (AMD EPYC).", "optB88-vdW single point on a slab, with a search for lower electronic states (98 atoms): 54 s on 16 vCPUs (AMD EPYC).", "RPBE single point on a slab, with a search for lower electronic states (98 atoms): 41 s on 16 vCPUs (AMD EPYC)."]}